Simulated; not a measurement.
{"material": "Fddd SrN₆(113) on Pnnm CaBr₂(110)", "family": "junctions of semiconductors and insulators", "design": {"substrate": "CaBr2", "film": "SrN6", "fit": 1}, "method": "One abrupt interface between two stoichiometric slabs in vacuum, at 0 K, with the film strained to the substrate. Each crystal was relaxed beforehand in r²SCAN+rVV10 in VASP. The learned potential PET-MAD ranked its faces and endings, and with D3 chose the arrangement, and but for a ferromagnet set the film's thinning and inner displacements and each slab's far face, which DFT holds as they are. r²SCAN+rVV10 in our DFT code (PAW, 480 eV, dipole correction) relaxed up to 6 Å on each side of the interface, and the same atoms of each slab alone, for up to three pairs of endings. The values are those of the pair with the highest work of separation less what its two cuts cost in the potential. Band edges are those of the unstrained bulk crystals in HSE06, plus any spin–orbit shift from r²SCAN in VASP, lined up by the atoms' potentials in each slab's middle, and followed to the interface along any field there.", "check_against_measurements": {"summary": "The valence offsets were compared with published measurements on 103 pairs, whatever face was measured, and the conduction offsets on 40, many of them derived from measured gaps. They were 0.91 and 0.93 eV off (root mean square). Half of the valence offsets were within 0.38 eV, but 19 missed by over 1 eV, and the worst by 3.9 eV. Sorted afterwards, those with a face that is said to be made neutral by a partly filled plane, or with a warning of a field, did no better than predicting no change, and those with a gap of over 6 eV were about 1.2 eV off. The work and the dipole are unchecked. About a fifth of the library was added after this comparison: most of its magnets, ordered alloys and semimetals, every crystal of over 24 atoms, and those with Pr, Nd or a noble gas.", "properties": {"valence offset": {"bar": "missed, with a mean error in a change of 0.92 eV, against a bar of 0.35 and 1.76 for predicting no change", "least_change_taken_as_resolved": "0.95 eV"}, "conduction offset": {"bar": "missed, with a mean error in a change of 0.70 eV, against a bar of 0.35 and 1.42 for predicting no change", "least_change_taken_as_resolved": "0.95 eV"}}}, "known_limit": "Our DFT code often warns that a k-mesh, which is shifted off Γ, lacks the crystal's symmetry. For 107 bulk crystals with that warning, the HSE06 gaps were within 0.1 eV of VASP's. Its effect on the slabs is untested.", "warnings": ["Nothing tests whether the two crystals would react, or whether this interface could be grown. Other faces, endings or oxygen contents can give very different values."], "caution": "Some of these results are doubtful; see the notes after them.", "substrate": {"formula": "CaBr2", "space_group": "Pnnm", "lattice_lengths_A": [6.596, 6.896, 4.333], "face": "(110)", "cells_in_the_ending": 1, "outer_planes_before_relaxing": "Br, Ca₂Br at 1.8 Å, Br at 2.1 Å", "hse06_gap_eV": 5.89, "spin_orbit_coupling_included": true, "bare_ionisation_energy_eV": 8.13, "bare_electron_affinity_eV": 2.25}, "film": {"formula": "SrN6", "space_group": "Fddd", "lattice_lengths_A": [6.105, 11.567, 11.611], "face": "(113)", "cells_in_the_ending": 1, "outer_planes_before_relaxing": "N₂, SrN₃ at 0.5 Å, N₂ at 1.0 Å, SrN₃ at 1.6 Å", "hse06_gap_eV": 4.91, "spin_orbit_coupling_included": true, "bare_ionisation_energy_eV": 6.6, "bare_electron_affinity_eV": 1.68}, "fit": "2 cells of SrN₆(113) on 3 of CaBr₂(110), with [30-1] along [1-11], in 124.0 Å² and 240 atoms; the film is strained by −1.4% and −3.5% in the plane and +5.4% along its normal", "values": {"valence_offset_eV": 0.55, "conduction_offset_eV": -0.42, "work_of_separation_J_per_m2": 0.36, "shortest_distance_across_A": 2.43, "interface_dipole_eV": -0.99, "alignment": "straddling (type I), with the lower conduction edge in SrN₆ and the higher valence edge in SrN₆"}, "standard_errors": {}, "definitions": {"valence_offset_eV": "The film's valence edge less the substrate's.", "conduction_offset_eV": "The film's conduction edge less the substrate's.", "work_of_separation_J_per_m2": "The energy to part the interface into two relaxed slabs, with the film still strained.", "shortest_distance_across_A": "The shortest distance between an atom of the substrate and one of the film.", "interface_dipole_eV": "How far joining raises the film's levels against the substrate's, from where a common vacuum level puts them."}, "search": ["the learned potential PET-MAD, with D3's dispersion, relaxed 32 placings, and has a work of separation of 0.34 J/m² for this one", "CaBr₂ ends, before relaxing and in one cell of its face, in Br, Ca₂Br at 1.8 Å, Br at 2.1 Å", "SrN₆ ends, before relaxing and in one cell of its face, in N₂, SrN₃ at 0.5 Å, N₂ at 1.0 Å, SrN₃ at 1.6 Å"], "other_endings": [], "bonding": "shortest distance across 2.43 Å (N–Ca, the film's atom first); contacts within 1.17 times their covalent radii and 0.7 Å of both atoms' shortest: N–Ca 2.4 per nm² at 2.43–2.52 Å, Sr–Br 4.0 per nm² at 3.08–3.61 Å", "structure": {"cell_A": [[4.333, 9.543, 0.0], [-8.666, 9.543, 0.0], [0.0, 0.0, 51.2]], "symbols": "Br Br Ca Ca Br Br Br Br Ca Ca Br Br Br Br Ca Ca Br Br Br Br Ca Ca Br Br Br Br Ca Ca Br Br Br Br Ca Ca Br Br Br Br Ca Ca Br Br Br Br Ca Ca Br Br Br Br Ca Ca Br Br Br Br Ca Ca Br Br Br Br Ca Ca Br Br Br Br Ca Ca Br Br N N N N N Sr N N Sr N N N N N N N N N N Sr N N Sr N N N N N N N N N N Sr N N Sr N N N N N N N N N N Sr N N Sr N N N N N N N N N N Sr N N Sr N N N N N N N N N N Sr N N Sr N N N N N N N N N N Sr N N Sr N N N N N N N N N N Sr N N Sr N N N N N N N N N N Sr N N Sr N N N N N N N N N N Sr N N Sr N N N N N N N N N N Sr N N Sr N N N N N N N N N N Sr N N Sr N N N N N", "substrate_atoms": 72, "positions_from_the_learned_potential_A": [[-4.33, 18.88, 6.83], [-2.17, 15.49, 8.06], [-4.33, 13.72, 8.8], [-6.5, 8.95, 8.57], [-2.16, 11.88, 9.12], [-4.33, 18.17, 10.56], [-4.33, 14.25, 11.56], [-2.17, 11.01, 13.17], [-4.33, 18.66, 13.42], [-2.17, 13.89, 13.42], [-6.5, 7.22, 13.66], [-4.33, 13.73, 15.32], [-4.33, 19.03, 16.28], [-2.17, 15.99, 17.94], [-4.33, 14.1, 18.19], [-6.5, 9.33, 18.19], [-2.17, 12.21, 18.43], [-4.32, 18.66, 20.13], [-4.06, 14.32, 21.04], [-1.94, 11.41, 23.33], [-4.2, 9.67, 23.04], [-2.08, 14.31, 23.33], [-6.24, 7.66, 23.36], [-4.62, 14.48, 24.6], [-0.0, 9.34, 6.83], [2.17, 5.94, 8.06], [0.0, 4.18, 8.8], [2.16, 8.95, 8.57], [-6.5, 11.88, 9.12], [-0.0, 8.63, 10.56], [-0.0, 4.7, 11.56], [-6.5, 11.01, 13.17], [0.0, 9.12, 13.42], [-6.5, 13.89, 13.42], [2.17, 7.22, 13.66], [-0.0, 4.19, 15.32], [-0.0, 9.49, 16.28], [2.17, 6.45, 17.94], [0.0, 4.56, 18.19], [2.17, 9.33, 18.19], [-6.5, 12.21, 18.43], [-0.01, 9.26, 20.09], [0.01, 5.17, 20.87], [-6.55, 11.26, 22.76], [-4.38, 18.84, 23.15], [-6.45, 14.13, 22.55], [2.12, 7.46, 22.98], [0.04, 4.26, 24.4], [-4.33, 9.34, 6.83], [-2.17, 5.94, 8.06], [0.0, 13.72, 8.8], [-2.17, 8.95, 8.57], [2.17, 11.88, 9.12], [-4.33, 8.63, 10.56], [-0.0, 14.25, 11.56], [2.17, 11.01, 13.17], [-4.33, 9.12, 13.42], [-2.17, 4.35, 13.42], [-2.17, 7.22, 13.66], [0.0, 13.73, 15.32], [-4.33, 9.49, 16.28], [-2.17, 6.45, 17.94], [-0.0, 14.1, 18.19], [-2.17, 9.33, 18.19], [-2.17, 2.67, 18.43], [-4.34, 9.3, 20.1], [-0.22, 14.32, 21.04], [2.12, 11.2, 22.79], [-0.04, 9.24, 23.12], [-2.18, 4.58, 22.57], [-2.31, 7.54, 22.73], [-3.9, 4.8, 24.74], [-0.51, 14.12, 44.37], [3.4, 10.42, 44.29], [-1.47, 8.85, 44.02], [-3.58, 11.17, 43.9], [-1.35, 1.99, 44.22], [-3.99, 8.65, 43.61], [-0.52, 9.22, 43.45], [-2.72, 11.55, 43.22], [0.67, 12.24, 42.93], [-1.98, 4.77, 42.96], [0.44, 9.62, 42.89], [-1.87, 11.93, 42.5], [-2.46, 5.77, 42.59], [-7.28, 11.52, 42.19], [-3.72, 9.45, 41.16], [-4.06, 10.53, 40.9], [-0.09, 13.88, 40.91], [2.03, 11.5, 40.79], [-4.39, 11.63, 40.66], [-2.72, 13.64, 40.6], [-3.58, 4.66, 40.17], [-1.47, 2.29, 40.04], [-2.38, 7.64, 39.69], [-0.94, 9.79, 39.82], [-2.71, 5.01, 39.46], [-0.66, 2.6, 39.26], [-1.11, 10.85, 39.36], [-1.16, 11.94, 38.92], [1.62, 9.65, 38.04], [1.55, 10.74, 37.61], [-2.99, 8.97, 37.59], [-5.09, 11.49, 37.68], [1.47, 11.81, 37.14], [-1.45, 4.32, 37.21], [-2.43, 9.59, 36.76], [-4.55, 12.14, 36.87], [-1.18, 12.64, 36.43], [-4.1, 5.15, 36.51], [-1.89, 10.24, 35.95], [-4.0, 12.78, 36.06], [-4.17, 6.22, 36.04], [0.1, 2.53, 35.6], [-5.78, 9.79, 34.72], [-5.84, 10.88, 34.29], [-1.72, 13.88, 34.27], [0.52, 11.62, 34.37], [-5.93, 11.95, 33.82], [-0.19, 9.22, 33.9], [-1.17, 14.5, 33.45], [1.05, 12.27, 33.55], [0.09, 3.24, 33.11], [-2.83, 10.05, 33.2], [-4.96, 5.61, 32.63], [-2.73, 3.38, 32.75], [-2.91, 11.13, 32.73], [-2.96, 12.21, 32.29], [-0.18, 9.93, 31.41], [-0.41, 10.97, 30.91], [-0.73, 5.0, 31.05], [-7.43, 12.02, 30.84], [-0.65, 12.0, 30.42], [-3.4, 4.63, 30.58], [-4.36, 9.98, 30.19], [-2.2, 7.71, 30.17], [-3.14, 12.94, 29.76], [-1.43, 14.98, 29.69], [-3.61, 10.29, 29.35], [-1.38, 8.09, 29.42], [2.68, 11.29, 29.5], [-1.93, 2.86, 29.32], [-2.71, 5.73, 28.23], [-3.23, 6.63, 27.71], [0.44, 9.85, 27.87], [-2.07, 12.14, 27.42], [0.55, 2.82, 27.47], [-2.09, 9.61, 27.28], [1.24, 10.33, 27.15], [-0.96, 12.56, 27.48], [-1.8, 3.77, 26.81], [-4.37, 10.09, 25.5], [2.03, 10.81, 26.45], [0.1, 12.99, 27.59], [-4.84, 11.11, 25.93], [-5.31, 12.05, 26.37], [3.82, 9.35, 44.37], [-0.93, 15.19, 44.29], [-5.8, 13.62, 44.02], [0.75, 6.4, 43.9], [-5.68, 6.76, 44.22], [0.35, 3.87, 43.61], [-4.86, 13.99, 43.45], [1.61, 6.78, 43.22], [-3.66, 17.01, 42.93], [-6.32, 9.54, 42.96], [-3.89, 14.39, 42.89], [2.46, 7.16, 42.5], [-6.79, 10.54, 42.59], [-2.95, 6.75, 42.19], [0.61, 4.68, 41.16], [0.28, 5.76, 40.9], [-4.42, 18.65, 40.91], [-2.3, 16.27, 40.79], [-0.06, 6.86, 40.66], [1.61, 8.87, 40.6], [-7.91, 9.43, 40.17], [-5.81, 7.06, 40.04], [-6.72, 12.42, 39.69], [-5.28, 14.56, 39.82], [-7.05, 9.78, 39.46], [-4.99, 7.37, 39.26], [-5.44, 15.62, 39.36], [3.17, 7.17, 38.92], [-2.71, 14.42, 38.04], [-2.78, 15.51, 37.61], [1.34, 4.2, 37.59], [-0.75, 6.72, 37.68], [-2.86, 16.58, 37.14], [-5.79, 9.09, 37.21], [1.9, 4.82, 36.76], [-0.21, 7.37, 36.87], [3.16, 7.87, 36.43], [-8.43, 9.92, 36.51], [2.44, 5.47, 35.95], [0.34, 8.01, 36.06], [0.16, 1.45, 36.04], [-4.23, 7.3, 35.6], [-1.45, 5.02, 34.72], [-1.51, 6.11, 34.29], [2.61, 9.11, 34.27], [-3.82, 16.4, 34.37], [-1.59, 7.18, 33.82], [-4.52, 13.99, 33.9], [3.17, 9.73, 33.45], [-3.28, 17.04, 33.55], [-4.24, 8.01, 33.11], [1.5, 5.28, 33.2], [-0.63, 0.84, 32.63], [-7.06, 8.15, 32.75], [1.43, 6.35, 32.73], [1.37, 7.44, 32.29], [-4.51, 14.7, 31.41], [-4.73, 15.73, 30.9], [-5.1, 9.69, 31.05], [-3.03, 7.3, 30.88], [-4.95, 16.76, 30.38], [-7.71, 9.38, 30.57], [0.09, 5.29, 30.27], [-6.58, 12.41, 30.14], [1.27, 8.22, 29.73], [2.97, 10.17, 29.66], [0.92, 5.61, 29.5], [-5.74, 12.78, 29.42], [-1.72, 16.07, 29.4], [-6.36, 7.62, 29.09], [-7.26, 10.26, 28.01], [-7.7, 11.31, 27.72], [-3.92, 14.65, 27.93], [2.9, 7.6, 26.97], [-3.72, 7.57, 27.2], [-6.42, 14.44, 27.28], [-3.08, 15.04, 27.21], [3.62, 8.15, 26.24], [-6.13, 8.37, 26.56], [0.04, 6.56, 26.64], [-2.23, 15.41, 26.5], [-4.29, 18.24, 25.51], [-0.18, 7.5, 26.0], [-0.44, 8.49, 25.39]], "relaxed_positions_A": [[-4.33, 18.88, 6.83], [-2.17, 15.49, 8.06], [-4.33, 13.72, 8.8], [-6.5, 8.95, 8.57], [-2.16, 11.88, 9.12], [-4.33, 18.17, 10.56], [-4.33, 14.25, 11.56], [-2.17, 11.01, 13.17], [-4.33, 18.66, 13.42], [-2.17, 13.89, 13.42], [-6.5, 7.22, 13.66], [-4.33, 13.73, 15.32], [-4.33, 19.03, 16.28], [-2.17, 15.99, 17.94], [-4.33, 14.1, 18.19], [-6.5, 9.33, 18.19], [-2.17, 12.21, 18.43], [-4.32, 18.66, 20.15], [-4.05, 14.32, 21.04], [-1.95, 11.41, 23.38], [-4.2, 9.67, 23.04], [-2.08, 14.31, 23.31], [-6.26, 7.66, 23.37], [-4.61, 14.46, 24.61], [-0.0, 9.34, 6.83], [2.17, 5.94, 8.06], [0.0, 4.18, 8.8], [2.16, 8.95, 8.57], [-6.5, 11.88, 9.12], [-0.0, 8.63, 10.56], [-0.0, 4.7, 11.56], [-6.5, 11.01, 13.17], [0.0, 9.12, 13.42], [-6.5, 13.89, 13.42], [2.17, 7.22, 13.66], [0.0, 4.19, 15.32], [0.0, 9.49, 16.28], [2.17, 6.45, 17.94], [0.0, 4.56, 18.19], [2.17, 9.33, 18.19], [-6.5, 12.21, 18.43], [-0.01, 9.26, 20.12], [0.0, 5.16, 20.88], [-6.56, 11.27, 22.8], [-4.38, 18.85, 23.15], [-6.45, 14.14, 22.54], [2.12, 7.46, 22.99], [0.06, 4.33, 24.44], [-4.33, 9.34, 6.83], [-2.17, 5.94, 8.06], [0.0, 13.72, 8.8], [-2.17, 8.95, 8.57], [2.17, 11.88, 9.12], [-4.33, 8.63, 10.56], [-0.0, 14.25, 11.56], [2.17, 11.01, 13.17], [-4.33, 9.12, 13.42], [-2.17, 4.35, 13.42], [-2.17, 7.22, 13.66], [0.0, 13.73, 15.32], [-4.33, 9.49, 16.28], [-2.17, 6.45, 17.94], [0.0, 14.1, 18.19], [-2.17, 9.33, 18.19], [-2.17, 2.67, 18.43], [-4.34, 9.31, 20.12], [-0.21, 14.32, 21.05], [2.13, 11.22, 22.82], [-0.03, 9.25, 23.11], [-2.17, 4.6, 22.59], [-2.31, 7.54, 22.78], [-3.92, 4.78, 24.76], [-0.5, 14.11, 44.34], [3.41, 10.42, 44.25], [-1.46, 8.84, 43.98], [-3.58, 11.17, 43.87], [-1.34, 1.98, 44.18], [-3.98, 8.64, 43.57], [-0.52, 9.21, 43.41], [-2.72, 11.55, 43.18], [0.68, 12.23, 42.9], [-1.98, 4.76, 42.93], [0.45, 9.61, 42.86], [-1.86, 11.93, 42.46], [-2.45, 5.76, 42.56], [-7.27, 11.52, 42.16], [-3.71, 9.44, 41.12], [-4.05, 10.53, 40.87], [-0.08, 13.87, 40.88], [2.03, 11.49, 40.76], [-4.39, 11.62, 40.63], [-2.71, 13.64, 40.57], [-3.57, 4.65, 40.14], [-1.47, 2.28, 40.0], [-2.38, 7.64, 39.66], [-0.94, 9.79, 39.79], [-2.71, 5.0, 39.43], [-0.65, 2.59, 39.23], [-1.1, 10.85, 39.32], [-1.16, 11.93, 38.88], [1.62, 9.65, 38.0], [1.56, 10.73, 37.57], [-2.99, 8.97, 37.56], [-5.08, 11.48, 37.65], [1.48, 11.81, 37.11], [-1.45, 4.31, 37.18], [-2.43, 9.59, 36.73], [-4.54, 12.13, 36.83], [-1.17, 12.64, 36.39], [-4.09, 5.14, 36.48], [-1.89, 10.24, 35.92], [-3.99, 12.78, 36.03], [-4.17, 6.21, 36.01], [0.11, 2.53, 35.57], [-5.77, 9.78, 34.69], [-5.84, 10.87, 34.26], [-1.72, 13.87, 34.24], [0.52, 11.62, 34.33], [-5.92, 11.94, 33.79], [-0.18, 9.22, 33.87], [-1.16, 14.49, 33.42], [1.06, 12.27, 33.52], [0.1, 3.23, 33.08], [-2.82, 10.05, 33.16], [-4.95, 5.6, 32.6], [-2.72, 3.37, 32.71], [-2.9, 11.12, 32.7], [-2.96, 12.21, 32.25], [-0.17, 9.92, 31.37], [-0.41, 10.97, 30.89], [-0.75, 5.02, 31.05], [-7.44, 12.02, 30.83], [-0.66, 12.0, 30.4], [-3.4, 4.63, 30.54], [-4.37, 9.99, 30.18], [-2.2, 7.72, 30.15], [-3.14, 12.93, 29.74], [-1.43, 14.98, 29.69], [-3.63, 10.29, 29.32], [-1.38, 8.1, 29.41], [2.7, 11.29, 29.5], [-1.89, 2.87, 29.34], [-2.69, 5.73, 28.2], [-3.22, 6.63, 27.69], [0.42, 9.85, 27.87], [-2.06, 12.16, 27.42], [0.54, 2.79, 27.44], [-2.1, 9.61, 27.26], [1.22, 10.32, 27.14], [-0.95, 12.58, 27.51], [-1.81, 3.74, 26.81], [-4.39, 10.08, 25.51], [2.0, 10.79, 26.43], [0.12, 13.0, 27.64], [-4.85, 11.11, 25.96], [-5.29, 12.06, 26.42], [3.83, 9.34, 44.34], [-0.93, 15.19, 44.25], [-5.79, 13.61, 43.98], [0.76, 6.4, 43.87], [-5.68, 6.76, 44.18], [0.35, 3.87, 43.57], [-4.85, 13.98, 43.41], [1.62, 6.77, 43.18], [-3.65, 17.01, 42.9], [-6.31, 9.53, 42.93], [-3.89, 14.38, 42.86], [2.47, 7.16, 42.46], [-6.78, 10.53, 42.56], [-2.94, 6.74, 42.16], [0.62, 4.67, 41.12], [0.28, 5.76, 40.87], [-4.41, 18.64, 40.88], [-2.3, 16.26, 40.76], [-0.05, 6.85, 40.63], [1.62, 8.86, 40.57], [-7.91, 9.42, 40.14], [-5.8, 7.05, 40.0], [-6.71, 12.41, 39.66], [-5.27, 14.56, 39.79], [-7.04, 9.77, 39.43], [-4.99, 7.37, 39.23], [-5.44, 15.62, 39.32], [3.18, 7.16, 38.88], [-2.71, 14.42, 38.0], [-2.77, 15.51, 37.57], [1.35, 4.19, 37.56], [-0.75, 6.71, 37.65], [-2.85, 16.58, 37.11], [-5.78, 9.08, 37.18], [1.91, 4.82, 36.73], [-0.21, 7.36, 36.83], [3.16, 7.86, 36.39], [-8.43, 9.91, 36.48], [2.45, 5.47, 35.92], [0.34, 8.01, 36.03], [0.17, 1.44, 36.01], [-4.22, 7.3, 35.57], [-1.44, 5.01, 34.69], [-1.51, 6.1, 34.26], [2.62, 9.1, 34.24], [-3.81, 16.39, 34.33], [-1.59, 7.17, 33.79], [-4.51, 13.99, 33.87], [3.17, 9.72, 33.42], [-3.27, 17.04, 33.52], [-4.24, 8.0, 33.08], [1.51, 5.28, 33.16], [-0.62, 0.83, 32.6], [-7.06, 8.14, 32.71], [1.43, 6.35, 32.7], [1.38, 7.43, 32.25], [-4.51, 14.69, 31.37], [-4.73, 15.73, 30.86], [-5.11, 9.72, 31.05], [-3.04, 7.31, 30.85], [-4.95, 16.75, 30.34], [-7.72, 9.38, 30.55], [0.07, 5.29, 30.26], [-6.57, 12.41, 30.13], [1.26, 8.2, 29.7], [2.97, 10.16, 29.65], [0.9, 5.57, 29.48], [-5.73, 12.78, 29.41], [-1.71, 16.08, 29.41], [-6.34, 7.63, 29.1], [-7.25, 10.24, 28.0], [-7.71, 11.28, 27.71], [-3.94, 14.65, 27.93], [2.91, 7.63, 27.02], [-3.72, 7.56, 27.19], [-6.43, 14.42, 27.26], [-3.09, 15.03, 27.21], [3.62, 8.16, 26.27], [-6.14, 8.35, 26.55], [0.08, 6.59, 26.69], [-2.24, 15.39, 26.5], [-4.31, 18.24, 25.52], [-0.16, 7.52, 26.02], [-0.43, 8.48, 25.38]], "largest_force_eV_per_A": 0.056}, "notes_on_the_results": {"warnings": ["The interface has rearranged, moving an atom of N in SrN₆ by 1.6 Å. The work includes that, and another search could end elsewhere."]}, "run_times": ["structure search with the learned potential PET-MAD and D3 (240 atoms): 1,159 s on 16 vCPUs (AMD EPYC).", "r²SCAN+rVV10 potentials and edges of a bulk crystal in our DFT code, 2 runs (6 to 14 atoms): 4 to 7 s each on 16 vCPUs (AMD EPYC).", "HSE06 band edges of a bulk crystal in our DFT code, 2 runs (6 to 14 atoms): 7 to 13 s each on 16 vCPUs (AMD EPYC).", "r²SCAN+rVV10 relaxation of a slab in our DFT code, 3 runs (72 to 240 atoms): 32 to 324 s each on 16 vCPUs (AMD EPYC).", "r²SCAN+rVV10 single point of a slab in our DFT code, 3 runs (72 to 240 atoms): 26 to 174 s each on 16 vCPUs (AMD EPYC, Intel Xeon)."]}